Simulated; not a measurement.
{"series": "Reactions of Ru(chd)(CO)3 in the gas: abstraction at C–H", "what_changes": "the other molecule", "about": "These values are gathered from the members' own records, and the series may have further members that aren't given here. A pair of members is compared in the methods that have both. The methods disagree on it if two put it in opposite orders, each by more than any stated margin, and it's otherwise too close to tell if one is within that margin. Signs are counted likewise. A percentage is null where the mean size is within the margin. Agreement between methods doesn't show that they're right.", "quantities": [{"quantity": "the reaction's enthalpy at 298 K, in kJ/mol", "methods_and_checks": ["Single points in def2-TZVPD in PySCF, on ωB97X-D3(BJ) structures (or in a few cases ωB97X-V's) that the learned potential OrbMol-v2 proposed, with harmonic thermal terms. Each is one reaction of free molecules in the gas, which was listed by rule, and the pair may react faster in another way. Against measurements on small molecules, ωB97M-V missed three of our five marks. Its reaction enthalpies are off by 7 kJ/mol on average (8%) in 27 cases with no transition metal, which passed, and by 20 (24%) in 14 with one, which missed. Its 16 rates of abstraction are off threefold on average, which passed. Its 12 other rates are off twentyfold, and their changes between like cases by 106%, which missed. The worst are its only two of transition metals: Ti(NMe2)4 with NH3 is ten million times too slow, for no known reason, and Fe(CO)4 with H2, which changes spin, 20,000 times too fast. Its 20 activation energies are off by 7 kJ/mol (42%), which missed. In that order CCSD(T), which lacks that Ti case, is off by 6%, 16%, elevenfold, eightfold and 21%. Four more cases have no calculated rate. Nearly all the rates are of silanes and germanes, and none is of Mo, W, Ru, Rh or Ir, nor of an exchange between centres, a silylation, an addition to an oxo or a transfer of O."], "members": [{"member": "Ru(chd)(CO)3 + Br → Ru(cyclo[CH2CHCHCHCHCH])(CO)3 + HBr (chd is 1,3-cyclohexadiene, C6H8)", "note": "Its own record has doubts.", "ωB97M-V": 6.9, "PW6B95-D3(BJ)": -6.7, "PBE0-D3(BJ)": -4.8, "r²SCAN-D4": -19.9}, {"member": "Ru(chd)(CO)3 + CH3 → Ru(cyclo[CH2CHCHCHCHCH])(CO)3 + CH4 (chd is 1,3-cyclohexadiene, C6H8)", "ωB97M-V": -73.7, "PW6B95-D3(BJ)": -84.3, "PBE0-D3(BJ)": -73.6, "r²SCAN-D4": -74.8}, {"member": "Ru(chd)(CO)3 + Cl → Ru(cyclo[CH2CHCHCHCHCH])(CO)3 + HCl (chd is 1,3-cyclohexadiene, C6H8)", "ωB97M-V": -66.2, "PW6B95-D3(BJ)": -73.8, "PBE0-D3(BJ)": -70.1, "r²SCAN-D4": -82.9}, {"member": "Ru(chd)(CO)3 + F → Ru(cyclo[CH2CHCHCHCHCH])(CO)3 + HF (chd is 1,3-cyclohexadiene, C6H8)", "ωB97M-V": -195.5, "PW6B95-D3(BJ)": -203.5, "PBE0-D3(BJ)": -196.1, "r²SCAN-D4": -210.1}, {"member": "Ru(chd)(CO)3 + H → Ru(cyclo[CH2CHCHCHCHCH])(CO)3 + H2 (chd is 1,3-cyclohexadiene, C6H8)", "ωB97M-V": -66.1, "PW6B95-D3(BJ)": -76.1, "PBE0-D3(BJ)": -62.4, "r²SCAN-D4": -83.6}, {"member": "Ru(chd)(CO)3 + NH2 → Ru(cyclo[CH2CHCHCHCHCH])(CO)3 + NH3 (chd is 1,3-cyclohexadiene, C6H8)", "ωB97M-V": -82.1, "PW6B95-D3(BJ)": -89.4, "PBE0-D3(BJ)": -82.1, "r²SCAN-D4": -84.9}, {"member": "Ru(chd)(CO)3 + O → Ru(cyclo[CH2CHCHCHCHCH])(CO)3 + OH (chd is 1,3-cyclohexadiene, C6H8) (O as a triplet)", "note": "Its own record has doubts.", "ωB97M-V": -64.7, "PW6B95-D3(BJ)": -71.1, "PBE0-D3(BJ)": -70.0, "r²SCAN-D4": -89.7}, {"member": "Ru(chd)(CO)3 + OH → Ru(cyclo[CH2CHCHCHCHCH])(CO)3 + H2O (chd is 1,3-cyclohexadiene, C6H8)", "note": "Its own record has doubts.", "ωB97M-V": -124.6, "PW6B95-D3(BJ)": -131.5, "PBE0-D3(BJ)": -125.3, "r²SCAN-D4": -133.2}], "agreement": {"margin": 4.0, "all methods": {"on_each_member's_sign": {"agree": 7, "disagree": 1}, "on_each_pair's_order": {"agree": 19, "disagree": 5, "too_close_to_tell": 4}}, "PW6B95-D3(BJ) against ωB97M-V": {"on_each_member's_sign": {"agree": 7, "disagree": 1}, "on_each_pair's_order": {"agree": 25, "disagree": 0, "too_close_to_tell": 3}, "mean_difference": -8.8, "mean_absolute_difference_as_percent_of_the_mean_size": 10.4, "mean_absolute_difference_in_changes_between_members_as_percent_of_their_mean_size": 4.4}, "PBE0-D3(BJ) against ωB97M-V": {"on_each_member's_sign": {"agree": 7, "disagree": 1}, "on_each_pair's_order": {"agree": 23, "disagree": 0, "too_close_to_tell": 5}, "mean_difference": -2.3, "mean_absolute_difference_as_percent_of_the_mean_size": 3.8, "mean_absolute_difference_in_changes_between_members_as_percent_of_their_mean_size": 8.3}, "r²SCAN-D4 against ωB97M-V": {"on_each_member's_sign": {"agree": 7, "disagree": 1}, "on_each_pair's_order": {"agree": 19, "disagree": 4, "too_close_to_tell": 5}, "mean_difference": -14.1, "mean_absolute_difference_as_percent_of_the_mean_size": 16.6, "mean_absolute_difference_in_changes_between_members_as_percent_of_their_mean_size": 18.0}}}, {"quantity": "the enthalpy of the fastest path's highest saddle over the free reactants at 298 K, in kJ/mol", "methods_and_checks": ["Single points in def2-TZVPD in PySCF, on ωB97X-D3(BJ) structures (or in a few cases ωB97X-V's) that the learned potential OrbMol-v2 proposed, with harmonic thermal terms. Each is one reaction of free molecules in the gas, which was listed by rule, and the pair may react faster in another way. Against measurements on small molecules, ωB97M-V missed three of our five marks. Its reaction enthalpies are off by 7 kJ/mol on average (8%) in 27 cases with no transition metal, which passed, and by 20 (24%) in 14 with one, which missed. Its 16 rates of abstraction are off threefold on average, which passed. Its 12 other rates are off twentyfold, and their changes between like cases by 106%, which missed. The worst are its only two of transition metals: Ti(NMe2)4 with NH3 is ten million times too slow, for no known reason, and Fe(CO)4 with H2, which changes spin, 20,000 times too fast. Its 20 activation energies are off by 7 kJ/mol (42%), which missed. In that order CCSD(T), which lacks that Ti case, is off by 6%, 16%, elevenfold, eightfold and 21%. Four more cases have no calculated rate. Nearly all the rates are of silanes and germanes, and none is of Mo, W, Ru, Rh or Ir, nor of an exchange between centres, a silylation, an addition to an oxo or a transfer of O."], "members": [{"member": "Ru(chd)(CO)3 + Br → Ru(cyclo[CH2CHCHCHCHCH])(CO)3 + HBr (chd is 1,3-cyclohexadiene, C6H8)", "note": "Its own record has doubts.", "ωB97M-V": -5.4, "PW6B95-D3(BJ)": -23.4, "PBE0-D3(BJ)": -34.8, "r²SCAN-D4": -50.1}, {"member": "Ru(chd)(CO)3 + CH3 → Ru(cyclo[CH2CHCHCHCHCH])(CO)3 + CH4 (chd is 1,3-cyclohexadiene, C6H8)", "ωB97M-V": 33.5, "PW6B95-D3(BJ)": 22.3, "PBE0-D3(BJ)": 17.1, "r²SCAN-D4": 15.2}, {"member": "Ru(chd)(CO)3 + H → Ru(cyclo[CH2CHCHCHCHCH])(CO)3 + H2 (chd is 1,3-cyclohexadiene, C6H8)", "ωB97M-V": 13.9, "PW6B95-D3(BJ)": 3.6, "PBE0-D3(BJ)": -0.3, "r²SCAN-D4": -17.1}, {"member": "Ru(chd)(CO)3 + OH → Ru(cyclo[CH2CHCHCHCHCH])(CO)3 + H2O (chd is 1,3-cyclohexadiene, C6H8)", "note": "Its own record has doubts.", "ωB97M-V": -7.6, "PW6B95-D3(BJ)": -17.7, "PBE0-D3(BJ)": -21.7, "r²SCAN-D4": -34.0}], "agreement": {"margin": 4.0, "all methods": {"on_each_member's_sign": {"agree": 3, "disagree": 1}, "on_each_pair's_order": {"agree": 5, "disagree": 0, "too_close_to_tell": 1}}, "PW6B95-D3(BJ) against ωB97M-V": {"on_each_member's_sign": {"agree": 3, "disagree": 0, "too_close_to_tell": 1}, "on_each_pair's_order": {"agree": 5, "disagree": 0, "too_close_to_tell": 1}, "mean_difference": -12.4, "mean_absolute_difference_as_percent_of_the_mean_size": 82.1, "mean_absolute_difference_in_changes_between_members_as_percent_of_their_mean_size": 17.3}, "PBE0-D3(BJ) against ωB97M-V": {"on_each_member's_sign": {"agree": 3, "disagree": 0, "too_close_to_tell": 1}, "on_each_pair's_order": {"agree": 5, "disagree": 0, "too_close_to_tell": 1}, "mean_difference": -18.5, "mean_absolute_difference_as_percent_of_the_mean_size": 122.7, "mean_absolute_difference_in_changes_between_members_as_percent_of_their_mean_size": 33.7}, "r²SCAN-D4 against ωB97M-V": {"on_each_member's_sign": {"agree": 3, "disagree": 1}, "on_each_pair's_order": {"agree": 5, "disagree": 0, "too_close_to_tell": 1}, "mean_difference": -30.1, "mean_absolute_difference_as_percent_of_the_mean_size": 199.3, "mean_absolute_difference_in_changes_between_members_as_percent_of_their_mean_size": 58.8}}}]}